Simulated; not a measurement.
{"formula": "Y6IrTe5", "space_group": "C2/m", "property": "magnetic ground state among collinear orders", "method": {"name": "r²SCAN+rVV10", "program": "our DFT code", "known_error": "On metals with no moment on V to Ni or in an f shell in our tests, it told rightly whether a magnet has a net moment or is an antiferromagnet in 4 of 7, gave moments to 7 of 18 that have no magnetic order, and made weak magnets' moments several times too large. Its competing phases and elements may have used any of our builds. Put on one zero, their energies agreed within 0.13 meV per atom in nine of ten, but about one magnetic run in fifty ended in another state."}, "notes": ["The moments are spins alone, and a site's is that within a sphere whose radius is about 0.4 of its atom's shortest bond.", "A label such as Y1 counts that element's sites, in the structure's order.", "The values with spin–orbit coupling rest on a further run, with no atom moved and the spins started along c. All the others leave it out."], "caution": "Some of these results are doubtful; see the notes after them.", "values": {"magnetic_order": "ferromagnetic", "kind_of_order_is_decided_in_this_method": false, "net_moment_μB_per_formula_unit": 0.92, "magnetisation_T": 0.031, "site_moments_μB": {"Y1": 0.05, "Y2": 0.04, "Ir": -0.04}, "spin_polarisation_at_fermi_level_percent": -65, "with_spin_orbit": {"net_spin_moment_μB_per_formula_unit": 0.27}, "without_it_on_the_same_k_points": {"net_spin_moment_μB_per_formula_unit": 0.47}, "list_of_orders": [{"order": "parallel spins", "energy_meV_per_magnetic_atom": 0}, {"order": "no moments", "energy_meV_per_magnetic_atom": 1.3}]}, "structure": {"cell": {"a": 7.566, "b": 13.061, "c": 7.513, "beta": 109.52}, "sites": [["Y", "4i", 0.2156, 0, 0.7699], ["Y", "8j", 0.2197, 0.1475, 0.2219], ["Ir", "2a", 0, 0, 0], ["Te", "2d", 0, 0.5, 0.5], ["Te", "4g", 0, 0.3359, 0], ["Te", "4h", 0, 0.1796, 0.5]], "relaxed_in": "r²SCAN+rVV10", "starting_structure": "a guess, made by putting other elements into another crystal's structure, and relaxing or resizing it with learned potentials"}, "ground_state": {"method": "r²SCAN+rVV10", "program": "our DFT code", "energy_above_hull_meV_per_atom": 0}, "repeats": [{"of": "relaxation and ground state", "report": ["VASP relaxed Y₆IrTe₅ again in r²SCAN+rVV10, from our DFT code's structure but with its own starting spins, with VASP's own PAW files and energies of the elements. Our DFT code's values are in brackets.", "It has space group C2/m, with a = 7.575 Å (7.566 Å), b = 13.067 Å (13.061 Å), c = 7.526 Å (7.513 Å), β = 109.50° (109.52°), and no atom shifted by more than 0.006 Å within the cell.", "Formation energy: −1.525 eV per atom (−1.528).", "Volume: 29.26 Å³ per atom (29.16).", "Gap: 0.00 eV (0.00).", "Net moment: 0.87 μB per formula unit (0.92).", "Largest site moment: 0.05 μB (0.05).", "Magnetism: undecided, since no order with opposed spins was tried. The results here are for parallel spins, which make it ferromagnetic, with a net moment of 0.87 μB per formula unit (μ₀M = 0.029 T). The pairs that Te bridges at over 140° are Y–Te–Y at 6.16 to 6.83 Å (164 to 180°), all parallel. The moments within atomic spheres, whose radii are about 0.4 of each atom's shortest bond and so grow with it, are Y1 0.05, Y2 0.04, Ir −0.04 μB. DFT often gives a metal weak moments that the real one lacks, so these may not be real.", "This is the lowest state found from two collinear starts. On the structure relaxed from parallel spins, rougher runs with fewer k-points give the states these energies in meV per Y or Ir atom: parallel, 0; no moments, +2.0. With each relaxed and with the full k-points, the best other state lies 1.0 meV per Y or Ir atom higher."], "run_times": {"this_calculation": ["VASP, r²SCAN+rVV10 single point, 2 runs (12 atoms, light settings): 7.7 min (20 k-points, spin-polarised) and 8.0 min (80 k-points) on 4 vCPUs.", "VASP, r²SCAN+rVV10 single point, 3 runs (12 atoms): from 6.6 min (80 k-points, spin-polarised, light settings) to 17 min (135 k-points, spin-polarised) on 16 vCPUs (AMD EPYC), summing to 40 min.", "The learned potential PET-OMat, finite-difference Hessian to precondition DFT's relaxation, 3 runs (12 atoms): 9 to 11 s each on 4 vCPUs (AMD EPYC), summing to 29 s.", "VASP, r²SCAN+rVV10 relaxation, 2 runs (12 atoms, 4×4×4 k-mesh, 3 steps): 14 min and 35 min (spin-polarised) on 16 vCPUs.", "VASP, r²SCAN+rVV10 relaxation (12 atoms, 135 k-points, spin-polarised, 3 steps): 21 min on 32 vCPUs (Intel Xeon).", "VASP, r²SCAN+rVV10 single point with band energies (12 atoms, 135 k-points, bands at 94 k-points, spin-polarised): 15 min on 32 vCPUs (Intel Xeon).", "Together these used 44 vCPU-hours."]}}], "notes_on_the_results": {"notes": ["By their coarse meshes of k-points, the list's energies can be several meV off.", "The polarisation is averaged over about 0.1 eV, and is negative since it favours the minority spin.", "The magnetic order is undecided, since the lowest states are too close to rank with confidence. One of them has no moments, and the values are for another. The pairs that Te bridges at over 140° are Y–Te–Y at 6.15 to 6.83 Å (164 to 180°), all parallel. DFT often gives a metal weak moments that the real one lacks, so this one's may not be real.", "No state is clearly lower than this one, of those found from seven collinear starts. The list's distances and energies, per Y or Ir atom, are from rougher runs with fewer k-points, on the structure relaxed from parallel spins. With the two compared states relaxed and with the full k-points, the best other state lies 1.0 meV per Y or Ir atom higher. One rougher run, whose opposed spins are slight within the atomic spheres, ended 0.4 meV per Y or Ir atom above parallel spins, and isn't counted among the other states.", "Its states at the Fermi level have no value with spin–orbit coupling, since the ground state and the further runs with it and without it don't all have the same net moment, which may or may not be the coupling's doing."]}}